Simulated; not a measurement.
{"series": "A film of polar (Pca2₁) Hf₀.₅Zr₀.₅O₂ (111), 6 cation planes thick, at the polar bulk's lattice, between two like electrodes, polarised upwards, with one O vacancy just under cation plane 3 (by its place in the cubic fluorite), on a site that is fourfold in the bulk", "what_changes": "both electrodes", "about": "These values are gathered from the members' own records, and the series may have further members that aren't given here. A pair of members is compared in the methods that have both. The methods disagree on it if two put it in opposite orders, each by more than any stated margin, and it's otherwise too close to tell if one is within that margin. Signs are counted likewise. A percentage is null where the mean size is within the margin. Agreement between methods doesn't show that they're right.", "quantities": [{"quantity": "the energy to make the defect, in eV, against half of O₂", "methods_and_checks": ["Each is a shorted, periodic stack at 0 K, relaxed in r²SCAN+rVV10 in VASP from one domain, with interfaces that the learned potential PET-MAD proposed. The other methods are single points on that structure. The electrodes are strained onto the film, by amounts and in cells that can differ between members. An alloy is one ordered arrangement. A stack with an electrode of pure Fe, Co or Ni has collinear spin, and any other has no spin, even if it's magnetic. A defect can trade electrons with the electrodes, and a charged one is then a sheet of charge, which can cost more than a dilute one would. These energies have no measured values to be checked against. Faces of nearly the same energy can have very different barriers, and the search can miss a lower one. Between HfO₂, Hf₀.₅Zr₀.₅O₂ and ZrO₂ on one electrode, beyond the usual shift between those films, 30% of the barriers differed by over 0.25 eV (14% of their mean), and the worst by 2.5 eV, which can reverse the change on switching. So such a difference may come from the face that was found, and not from the film or electrode."], "members": [{"member": "Ir(111)", "note": "There is one in 45 Å², and the emptied site is 5.3 Å above the bottom cation plane. Its cell has 45 Å², with an electrode strained by up to 2%. It has doubts on a change in the film itself.", "r²SCAN+rVV10": 6.0, "PBEsol": 5.55, "LDA": 6.25, "RPBE": 4.42}, {"member": "Pt(111)", "note": "There is one in 45 Å², and the emptied site is 5.3 Å above the bottom cation plane. Its cell has 45 Å², with an electrode strained by up to 3%. It has doubts on a distorted electrode, large moves of the atoms near its defect and a change in the film itself.", "r²SCAN+rVV10": 3.97, "PBEsol": 3.62, "LDA": 3.93, "RPBE": 3.39}, {"member": "Rh(111)", "note": "There is one in 45 Å², and the emptied site is 5.1 Å above the bottom cation plane. Its cell has 45 Å², with an electrode strained by up to 3%.", "r²SCAN+rVV10": 6.55, "PBEsol": 5.98, "LDA": 6.49, "RPBE": 5.39}, {"member": "Ru(0001)", "note": "There is one in 45 Å², and the emptied site is 5.2 Å above the bottom cation plane. Its cell has 45 Å², with an electrode strained by up to 3%.", "r²SCAN+rVV10": 6.6, "PBEsol": 6.07, "LDA": 6.57, "RPBE": 5.51}], "agreement": {"margin": 0.05, "all methods": {"on_each_member's_sign": {"agree": 4, "disagree": 0}, "on_each_pair's_order": {"agree": 5, "disagree": 0, "too_close_to_tell": 1}}, "PBEsol against r²SCAN+rVV10": {"on_each_member's_sign": {"agree": 4, "disagree": 0}, "on_each_pair's_order": {"agree": 5, "disagree": 0, "too_close_to_tell": 1}, "mean_difference": -0.475, "mean_absolute_difference_as_percent_of_the_mean_size": 8.2, "mean_absolute_difference_in_changes_between_members_as_percent_of_their_mean_size": 8.8}, "LDA against r²SCAN+rVV10": {"on_each_member's_sign": {"agree": 4, "disagree": 0}, "on_each_pair's_order": {"agree": 5, "disagree": 0, "too_close_to_tell": 1}, "mean_difference": 0.03, "mean_absolute_difference_as_percent_of_the_mean_size": 1.6, "mean_absolute_difference_in_changes_between_members_as_percent_of_their_mean_size": 11.1}, "RPBE against r²SCAN+rVV10": {"on_each_member's_sign": {"agree": 4, "disagree": 0}, "on_each_pair's_order": {"agree": 5, "disagree": 0, "too_close_to_tell": 1}, "mean_difference": -1.1, "mean_absolute_difference_as_percent_of_the_mean_size": 19.1, "mean_absolute_difference_in_changes_between_members_as_percent_of_their_mean_size": 36.4}}}]}